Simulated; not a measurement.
{"formula": "NaCmTiO4", "space_group": "P4/nmm", "property": "magnetic ground state among collinear orders", "method": {"name": "r²SCAN", "program": "dft", "known_error": "On compounds of Ce, Yb and the actinides in our tests, it told rightly whether a magnet has a net moment or is an antiferromagnet in 29 of 41, and gave moments to 30 of 43 that have no magnetic order."}, "notes": ["The moments are spins alone, and a site's is that within a sphere whose radius is about 0.4 of its atom's shortest bond.", "The values with spin–orbit coupling rest on a further run, with no atom moved and the spins started along c. All the others leave it out.", "Nearly all the compounds of Cm from which the hull is built are copies of like elements' compounds, so a missing competing phase is likelier than usual.", "The gap in r²SCAN is typically 20 to 30% too narrow, by our tests.", "With spin–orbit coupling a gap in r²SCAN is usually too narrow, so it needn't be nearer the real one than the gap without."], "caution": "Some of these results are doubtful; see the notes after them.", "values": {"magnetic_order": "antiferromagnetic", "kind_of_order_is_decided_in_this_method": true, "net_moment_μB_per_formula_unit": 0.0, "site_moments_μB": {"Cm": [6.34, -6.34]}, "with_spin_orbit": {"sizes_of_spin_moments_μB": {"Cm": 6.16}}, "without_it_on_the_same_k_points": {"sizes_of_spin_moments_μB": {"Cm": 6.34}}, "list_of_orders": [{"order": "the ground state's order (spins opposed in all of the Cm–Cm pairs at 3.72 Å, half at 3.83 Å, none at 5.26 Å and half at 10.49 Å)", "energy_meV_per_magnetic_atom": -19.0}, {"order": "spins opposed in none of the Cm–Cm pairs at 3.72 Å, all at 3.83 Å, none at 5.26 Å and none at 10.49 Å", "energy_meV_per_magnetic_atom": -15.4}, {"order": "spins opposed in none of the Cm–Cm pairs at 3.72 Å, all at 3.83 Å, none at 5.26 Å and all at 10.49 Å", "energy_meV_per_magnetic_atom": -15.4}, {"order": "spins opposed in half of the Cm–Cm pairs at 3.72 Å, half at 3.83 Å, all at 5.26 Å and half at 10.49 Å", "energy_meV_per_magnetic_atom": -13.1}, {"order": "parallel spins", "energy_meV_per_magnetic_atom": 0}]}, "structure": {"origin_choice": 2, "cell": {"a": 3.72, "c": 12.943}, "sites": [["Na", "2c", 0.25, 0.25, 0.0829], ["Cm", "2c", 0.25, 0.25, 0.3923], ["Ti", "2c", 0.25, 0.25, 0.7713], ["O", "2c", 0.25, 0.25, 0.5697], ["O", "2c", 0.25, 0.25, 0.9063], ["O", "4f", 0.75, 0.25, 0.2663]], "relaxed_in": "r²SCAN", "starting_structure": "a guess, made by putting other elements into another crystal's structure, with its cell estimated from like compounds, by learned potentials and a fit to DFT's volumes"}, "ground_state": {"method": "r²SCAN", "program": "dft", "energy_above_hull_meV_per_atom": 6}, "notes_on_the_results": {"notes": ["By their coarse meshes of k-points, the list's energies can be several meV off.", "Spins are opposed in all of the Cm–Cm pairs at 3.72 Å and in half at 3.83 Å. The spins form alternating (110) layers, 2.6 Å apart. The pairs that O bridges at over 140° are Cm–O–Cm at 5.26 Å (159°), all parallel.", "This is the lowest state found from seven collinear starts. The list's distances and energies, per Cm, are from rougher runs with fewer k-points, on the structure relaxed from parallel spins. With the full k-points, and relaxed only where that promised a gain, this state lies 18.8 meV per Cm below parallel spins. Relaxing this order promised next to no gain, so its structure is the one to which the parallel start relaxed. The list leaves out further states, from −9.5 up."]}}